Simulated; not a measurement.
{"formula": "Pd6PtAg", "space_group": "Fm-3m", "property": "a calculation that gave no result", "of": {"calculation": "the spins' linear response", "settings": {"transition": "Curie", "functional": "r2SCAN"}}, "method": {"name": "the spins' linear response, for the crystal as relaxed in r²SCAN", "program": "dft"}, "caution": "The crystal's structure or ground state is in some doubt; see the notes after the results.", "structure": {"cell": {"a": 7.869}, "sites": [["Pd", "24d", 0, 0.25, 0.25], ["Pt", "4a", 0, 0, 0], ["Ag", "4b", 0.5, 0.5, 0.5]], "relaxed_in": "r²SCAN", "starting_structure": "a guess, made by putting other elements into another crystal's structure, and relaxing or resizing it with learned potentials"}, "ground_state": {"method": "r²SCAN", "program": "dft", "energy_above_hull_meV_per_atom": 0, "magnetic_order": "ferromagnetic", "kind_of_order_is_decided_in_this_method": false}, "notes_on_the_results": {"notes": ["The calculation in r²SCAN gave no ordering temperature. In this calculation the moments die, so there is nothing to couple.", "The remaining notes are on the crystal's structure and ground state.", "The magnetic order is undecided, since the lowest states are too close to rank with confidence. DFT often gives a metal weak moments that the real one lacks, so this one's may not be real."]}, "run_times": {"this_calculation": ["r²SCAN single point (8 atoms, 5×5×5 k-mesh, spin-polarised, light settings): 8 s on 4 vCPUs (AMD EPYC)."]}}